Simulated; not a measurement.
{"film": "amorphous In–Zn oxide (In:Zn = 1:3)", "defect": "an added N₂ molecule", "series": "N₂ molecules in amorphous In–Zn oxide (In:Zn = 1:3), from site to site", "method": "Plane-wave PAW DFT in our DFT code, at the one k-point (¼, ¼, ¼) and at the film's own fixed lattice. r²SCAN found the structures, with the middle of a smooth cutoff at 330 eV in the searches and then at 540 eV. HSE06, DD-PBE0 and HISS are single points at those structures, at 510 eV. DD-PBE0 has 1/ε∞ = 0.252 of exact exchange, by the film's calculated ε∞, and HISS is a double range-separated hybrid. An even number of electrons was relaxed without spin, and then tested for a lower magnetic state in r²SCAN, but not in the hybrids. \"HSE06, relaxed\" is no single point, but has each structure converged again in HSE06. At each charge DFT relaxed starting structures about the site. Where a first round of those gave a form of the wanted sort, with an even number of electrons, a learned potential proposed more. The lowest form of that sort was taken, which needn't be the lowest in the cell. Where hops were searched, it then settled, step by step, into any lower minimum that it reaches with its charge kept, either over less than 0.2 eV or, if that minimum is no hop away, by a way no higher than its lowest hop. The film wasn't annealed about it. Only whole, neutral N₂ was searched. The first starts lay within about 3.5 Å of the chosen O, and were followed wherever they relaxed to. No dispersion correction was added, which would lower a molecule's energy in the film. Its turning and rattling are treated as harmonic vibrations, which is crude in a wide void. A formation energy counts from the free molecule at rest. The edges are from a 2×2×2 mesh through Γ. Electrons that spread over more than a quarter of the atoms are the band's, and give no value. Atoms' charges and spins, lengths and harmonic wavenumbers are r²SCAN's, the last with all but the defect's own atoms held. A free energy adds the ideal gases, those atoms' modes and an O₂'s spin states, less the chosen O's three modes for each O of the film that those atoms include or replace, and no other change in the film's vibrations or edges. To see whether the glass itself had relaxed, each of r²SCAN's forms was undone and relaxed, which can miss a gain. A form one hop away wasn't, and may include one. It's the end of a hop that was recorded, and others may end lower. In, Ga and Zn count as bonded to O, F or N within 2.65, 2.35 and 2.5 Å, and to Cl within 0.35 more. Two anions are bonded within 2.1 Å, or 2.3 with Cl. A metal's count of O leaves out an added O₂. Its bond to O is broken or made if it passes that length by 0.15 Å on both sides. Coordinates are in Å from the middle of the defect's anions, or from the O that has most of a lone hole, as are a form's distances to the chosen site and to other forms. The film's change leaves out any atom that is added or taken out, with its bonds.", "film's_making": "The film is modelled by 7 cubic, periodic and stoichiometric cells of 153 atoms, with no surface and no hydrogen of their own. A learned potential cooled each from a melt, at 30 K/ps from 1,900 to 700 K, at no pressure. Most compositions were cooled more slowly, but those like this one then tend to crystallise. 3 more of this film's cells were dropped for beginning to crystallise. r²SCAN relaxed the cells to zero pressure, though a cube keeps a shear stress of about 1 GPa, and aged them: it put a vacancy (neutral, and +2) or a proton at each O, or a hydride beside each metal atom, relaxed, undid that and relaxed again, and kept any form that was over 0.04 eV lower with no O–O or metal–metal bond. A wider search can still find lower ones. A sputtered or ALD film isn't made so, and its structure may differ.", "known_errors": "At 30 sites of ten such defects in three compositions, r²SCAN's search was repeated with up to twice the starts and other random shakes. Of their 55 forms, 51 kept their energy within 0.05 eV. The other four differed by 0.3 to 0.5 eV (20 to 35% of r²SCAN's mean gap), two each way, so a search can miss a lower form. In cells four times as large, relaxed again in r²SCAN at the lower cutoff and with no new search, 55 formation energies moved by 0.13 eV, and 39 levels by 0.12 (root mean squares; both about 9% of that gap). Those of charged added O, of two holes and of two trapped electrons moved by up to 0.5. At the same structures, 16 r²SCAN levels differed in VASP by 0.04 eV, and 47 formation energies by 0.08 (root mean squares; 3 and 6% of that gap).", "lab_check": "No energy or level of this defect in an amorphous film was compared with a measurement, so those and their trends with composition are unchecked.", "cell": {"atoms": "In18 Zn54 O81", "side_Å": 12.27, "film's_density_g/cm³": 6.03}, "site": "cell 2, site 117, an O that was chosen beside its cell's widest void", "cell's_gap_eV": {"r²SCAN": 0.87, "HSE06": 1.97, "DD-PBE0": 2.68, "HISS": 2.86, "HSE06, relaxed": 2.02}, "charges": [{"charge": "0", "starting_structures": "27", "it_is": "an N₂ molecule", "bonds": ["N–N at 1.100 Å"], "its_anions": [{"atom": "N", "its_metals_(and_how_many_O_each_has)": "Zn at 2.23 Å (4 O)", "Bader_charge_e": -0.13}, {"atom": "N", "its_metals_(and_how_many_O_each_has)": "Zn at 2.38 Å (4 O)", "Bader_charge_e": -0.03}], "from_the_chosen_site_Å": 3.28, "film's_change": {"furthest_move": "Zn by 1.52 Å", "move_over_0.5_Å": "2 Zn and 2 O", "bonds_broken": "1 Zn–O", "bonds_made": "1 Zn–O"}, "atoms_within_3.5_Å_xyz": "N -0.43 0.34 -0.07; N 0.43 -0.34 0.07; O -0.12 -1.96 -1.38; Zn 2.13 0.95 1.12; Zn -2.27 1.50 0.41; O -0.02 0.96 -2.62; O 2.26 1.49 -0.80; O -1.94 0.50 2.04; O 1.68 -0.55 2.42; In -0.45 -0.89 2.94; In 0.74 2.81 -1.30; Zn 0.18 -1.04 -3.03; O -1.07 3.05 -0.30; Zn -2.06 -2.19 -1.37; In 0.31 -3.38 -0.06; O 1.19 2.53 1.94; Zn -1.94 0.80 -2.78; O -0.36 -2.91 1.88", "its_own_atoms'_wavenumbers_cm⁻¹": [2304, 307, 271, 220, 163, 137], "formation_energy_eV": {"r²SCAN": 2.43, "HSE06": 2.86, "DD-PBE0": 2.84, "HISS": 2.6, "HSE06, relaxed": 2.86}, "to_add_for_a_free_energy_eV": {"against": "1 bar of N₂"}}], "note_on_the_runs": "A run of rough relaxations has up to four, with the time of all and the steps of the longest.", "run_times": ["rough r²SCAN relaxations of a search, in our DFT code, 8 runs (153 to 155 atoms): 118 to 766 s each on 4 vCPUs (AMD EPYC, Intel Xeon).", "relaxations with a learned potential, and not DFT (155 atoms): 7 s on one shared H100.", "r²SCAN relaxation and single point, in our DFT code, 2 runs (153 to 155 atoms): 177 to 206 s each on 8 vCPUs (AMD EPYC, Intel Xeon).", "single points in HSE06, DD-PBE0, HISS, with the search for lower states, in our DFT code (155 atoms): 59 s on one H100.", "HSE06 relaxation and single point, in our DFT code (155 atoms): 38 s on one H100.", "r²SCAN force constants by finite differences, in our DFT code, 2 runs (153 to 155 atoms): 326 to 388 s each on 8 vCPUs (AMD EPYC, Intel Xeon).", "the molecule N₂ in each method, with its modes, in our DFT code (2 atoms): 166 s on 8 vCPUs (AMD EPYC).", "rough r²SCAN relaxations of a search, in our DFT code (153 atoms): 42 s on 8 vCPUs (AMD EPYC).", "r²SCAN relaxation and single point, in our DFT code (153 atoms): 11 s on one H200.", "single points in HSE06, DD-PBE0, HISS, with the search for lower states, in our DFT code (153 atoms): 33 s on one H200.", "HSE06 relaxation and single point, in our DFT code (153 atoms): 19 s on one H200.", "single points in r²SCAN, HSE06, DD-PBE0, HISS, with the search for lower states, in our DFT code (153 atoms): 89 s on one H200.", "single points in HSE06, with the search for lower states, in our DFT code (153 atoms): 28 s on one H200."]}